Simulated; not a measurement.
{"property": "how strain changes a point defect's energies", "host": "wurtzite GaN", "formula": "GaN", "defect": "Sb on a site of N", "symbol": "Sb_N", "method": "Plane-wave PAW DFT, in a supercell of 300 sites with one k-point at Γ, Gaussian smearing of 0.01 eV and no symmetry, at 0 K and without vibrations, dispersion or spin–orbit coupling. Each charge starts from its own lowest site, structure and spin, which a search of many sites, rebonded shapes and random moves had found in r²SCAN and HSE06, without strain. HSE06 relaxed the atoms to 0.005 eV/Å without strain, and to 0.01 at each strain of the series. DD-r²SCAN and r²SCAN each moved the atoms again, without strain. Each method has its own lattice and elastic constants, and its cutoff's middle is 510 eV in HSE06, 570 eV in DD-r²SCAN and 570 eV in r²SCAN. DD-r²SCAN is a dielectric-dependent global hybrid on r²SCAN, whose 18.4% of exact exchange is the inverse of r²SCAN's optical permittivity. G₀W₀ gives only the slope of the host's gap, on r²SCAN's orbitals and lattice and among 6×6×2 k-points, and warned that its gap or screening isn't converged. Each relaxed cell was searched for lower electronic states, with an open shell's net spin held. A strained one starts from the unstrained structure and magnetic order, so another form may come lower under strain. Dipoles come from the stress less the perfect supercell's, averaged over the defect's own symmetry. Charged formation energies have Kumagai and Oba's correction, with r²SCAN's static permittivity and its slope in the strain. Their dipoles take the band edge's own slope, in place of the program's estimated offset.", "known_error": "Against measurements, and as a share of their mean size, HSE06 missed the volumes of 12 dopants in Si, Ge, GaAs and diamond by 20% on average, the pressure shifts of 16 levels in Si, Ge, GaAs and InP by 19%, and the traceless dipoles of 6 defects in Si and diamond by 26%, with every clear sign right. Most of those levels' shifts are largely the band's own. No other host was checked, and so no oxide or nitride.", "definitions": "Strain and stress are positive in tension. The conventional cell's a lies along x and its b in the plane of x and y, and tensors are listed as xx, yy, zz, yz, xz and xy. The elastic dipole is minus the formation energy's slope in the strain, with the atoms' chemical potentials fixed. The relaxation volume is that energy's slope in the pressure, where 1 Å³ is 6.24 meV/GPa. It's the crystal's change of volume at a fixed number of sites. An atom's listed neighbours are only its nearest, and may leave out bonds that are over about a tenth longer. A charged defect's values depend on where its electrons go, and have the Fermi level tied to the valence band's top unless they name the conduction band. Where a strain splits either edge, dipoles and slopes take its mean, while the series takes the highest valence state and the lowest conduction one. Under biaxial strain the crystal is a film on the named plane with a free face, and under uniaxial stress a bar along the named direction with free sides, both by linear elasticity. Planes or directions that are alike in HSE06 are listed apart where another method tells them apart. They may be alike only by chance. Otherwise that method's state has less symmetry, or a slight distortion was averaged away in HSE06, and then which of them is singled out is arbitrary. Slopes are for the printed orientation under each equivalent plane or direction. The series takes at each sign the one that lowers the energy most, as if the defect could turn. Each charge is oriented and turned by itself, so the difference of two charges' printed slopes needn't be a level's. The values hold only for the printed form and its copies under the host's symmetry. Any form on an unlike site or along an unlike bond (basal instead of along c, or the reverse) wasn't strained, though it can lie close in energy and have slopes of the other sign.", "notes": ["At the charge +2: Another spin lay close in the search, so the spin is uncertain.", "By the search it can also take the charge +3 and +4, at which it wasn't strained.", "In HSE06 a first series tipped the charge +2 into a form that is 0.02 eV lower even without strain, and all its values are for that form.", "At a biaxial strain of +2% in HSE06, the charge +2 may have changed its form, as an atom moved 0.18 Å and its energy is 175 meV lower than the stresses account for.", "At a biaxial strain of +1% in HSE06, the charge +1 may have changed its form, as its energy is 28 meV lower than the stresses account for."], "host_crystal": {"space_group": "P6_3mc", "a_b_c_Å": {"HSE06": [3.185, 3.185, 5.178], "DD-r²SCAN": [3.171, 3.171, 5.157], "r²SCAN": [3.184, 3.184, 5.184]}, "volume_per_atom_Å3": {"HSE06": 11.37, "DD-r²SCAN": 11.23, "r²SCAN": 11.38}, "bulk_modulus_GPa": {"HSE06": 199, "DD-r²SCAN": 209, "r²SCAN": 196}, "elastic_constants_in_HSE06_GPa": {"C11": 368, "C12": 134, "C13": 96, "C33": 402, "C44": 101, "C66": 117}, "band_gap_eV": {"HSE06": 3.22, "DD-r²SCAN": 3.81, "r²SCAN": 2.37}, "gap_under_pressure_meV_per_GPa": {"HSE06": 38.6, "DD-r²SCAN": 37.6, "r²SCAN": 35.7, "G₀W₀": 46.2}, "dipole_to_add_per_unit_charge_for_the_conduction_band_in_HSE06_eV": [5.9, 5.9, 11.2, 0.0, 0.0, 0.0]}, "states": [{"charge": 2, "net_spin_μB": 2, "structure_in_HSE06": {"point_group_within_0.04_Å": "3m", "in_words": "One Sb has 4 Ga at 2.43 to 2.50 Å, and lies on a site of N, which in the perfect crystal has 4 neighbours at a mean 1.95 Å. The host's other largest moves are Ga by 0.61 Å, Ga by 0.51 Å, Ga by 0.50 Å and Ga by 0.50 Å. The largest moments, in μB, are 0.74 on Sb.", "nearest_atoms_Å": ["Sb 0.00 0.00 0.00", "Ga 0.00 0.00 -2.43", "Ga 1.99 1.15 0.98", "Ga -1.99 1.15 0.98", "Ga 0.00 -2.29 0.98"]}, "Bader_charges_and_volumes_in_HSE06": "Sb -0.26 e and 25.2 Å³; the perfect host's Ga +1.69 e and 9.1 Å³; the perfect host's N -1.69 e and 13.7 Å³", "elastic_dipole_eV": {"HSE06": [27.7, 27.7, 31.5, 0.0, 0.0, 0.0], "DD-r²SCAN": [28.9, 28.9, 32.7, 0.0, 0.0, 0.0], "r²SCAN": [28.5, 28.5, 31.6, 0.0, 0.0, 0.0]}, "relaxation_volume_Å3": {"HSE06": 23.3, "DD-r²SCAN": 23.1, "r²SCAN": 24.1}, "relaxation_volume_with_the_Fermi_level_at_the_conduction_band_Å3": {"HSE06": 35.7, "DD-r²SCAN": 35.2, "r²SCAN": 35.5}, "slopes_of_the_formation_energy": {"meV_per_%_of_biaxial_strain": {"(0 0 1)": {"HSE06": -403, "DD-r²SCAN": -419, "r²SCAN": -421}}, "meV_per_%_of_strain_under_uniaxial_stress": {"[1 0 0], [1 1 0], [0 1 0]": {"HSE06": -137, "DD-r²SCAN": -141, "r²SCAN": -142}}}}, {"charge": 1, "net_spin_μB": 1, "structure_in_HSE06": {"point_group_within_0.04_Å": "m", "in_words": "One Sb has 4 Ga at 2.41 to 2.48 Å, and lies on a site of N, which in the perfect crystal has 4 neighbours at a mean 1.95 Å. The host's other largest moves are Ga by 0.54 Å, Ga by 0.49 Å, Ga by 0.44 Å and Ga by 0.44 Å. The largest moments, in μB, are 0.37 on Sb and 0.10 on Ga.", "nearest_atoms_Å": ["Sb 0.00 0.00 0.00", "Ga -1.90 1.17 0.90", "Ga 0.01 0.01 -2.41", "Ga 0.06 -2.23 0.90", "Ga 1.99 1.15 0.92"]}, "Bader_charges_and_volumes_in_HSE06": "Sb -0.51 e and 25.4 Å³", "elastic_dipole_eV": {"HSE06": [26.8, 29.9, 30.6, -0.3, -0.4, -2.7], "DD-r²SCAN": [27.9, 31.1, 31.8, -0.3, -0.5, -2.8], "r²SCAN": [25.3, 32.0, 30.8, -0.1, 0.0, 0.0]}, "relaxation_volume_Å3": {"HSE06": 23.5, "DD-r²SCAN": 23.2, "r²SCAN": 24.0}, "relaxation_volume_with_the_Fermi_level_at_the_conduction_band_Å3": {"HSE06": 29.6, "DD-r²SCAN": 29.3, "r²SCAN": 29.7}, "slopes_of_the_formation_energy": {"meV_per_%_of_biaxial_strain": {"(0 0 1)": {"HSE06": -420, "DD-r²SCAN": -436, "r²SCAN": -428}}, "meV_per_%_of_strain_under_uniaxial_stress": {"[1 0 0]": {"HSE06": -122, "DD-r²SCAN": -126, "r²SCAN": -100}, "[1 1 0]": {"HSE06": -122, "DD-r²SCAN": -126, "r²SCAN": -167}, "[0 1 0]": {"HSE06": -184, "DD-r²SCAN": -189, "r²SCAN": -167}}}}, {"charge": 0, "net_spin_μB": 0, "structure_in_HSE06": {"point_group_within_0.1_Å": "3m", "in_words": "One Sb has 4 Ga at 2.37 to 2.38 Å, and lies on a site of N, which in the perfect crystal has 4 neighbours at a mean 1.95 Å. The host's other largest moves are Ga by 0.49 Å, Ga by 0.41 Å, Ga by 0.41 Å and Ga by 0.41 Å.", "nearest_atoms_Å": ["Sb 0.00 0.00 0.00", "Ga -1.92 1.11 0.84", "Ga 0.00 -2.22 0.84", "Ga 1.92 1.11 0.84", "Ga 0.00 0.00 -2.38"]}, "Bader_charges_and_volumes_in_HSE06": "Sb -0.75 e and 25.6 Å³", "elastic_dipole_eV": {"HSE06": [29.7, 29.7, 30.8, 0.0, 0.0, 0.0], "DD-r²SCAN": [30.9, 30.9, 32.0, 0.0, 0.0, 0.0], "r²SCAN": [29.7, 29.7, 30.8, 0.0, 0.0, 0.0]}, "relaxation_volume_Å3": {"HSE06": 24.2, "DD-r²SCAN": 24.0, "r²SCAN": 24.5}, "slopes_of_the_formation_energy": {"meV_per_%_of_biaxial_strain": {"(0 0 1)": {"HSE06": -446, "DD-r²SCAN": -462, "r²SCAN": -450}}, "meV_per_%_of_strain_under_uniaxial_stress": {"[1 0 0], [1 1 0], [0 1 0]": {"HSE06": -152, "DD-r²SCAN": -156, "r²SCAN": -152}}}}], "levels": [{"transition": "(+2/+1)", "above_the_valence_band_eV": {"HSE06": 0.57, "DD-r²SCAN": 0.79, "r²SCAN": 0.18}, "growth_of_its_distance_from_the_valence_band_meV_per_GPa": {"HSE06": 1, "DD-r²SCAN": 1, "r²SCAN": -1}, "growth_of_its_distance_from_the_conduction_band_meV_per_GPa": {"HSE06": 38, "DD-r²SCAN": 37, "r²SCAN": 36}}, {"transition": "(+1/0)", "above_the_valence_band_eV": {"HSE06": 1.01, "DD-r²SCAN": 1.24, "r²SCAN": 0.61}, "growth_of_its_distance_from_the_valence_band_meV_per_GPa": {"HSE06": 5, "DD-r²SCAN": 5, "r²SCAN": 4}, "growth_of_its_distance_from_the_conduction_band_meV_per_GPa": {"HSE06": 34, "DD-r²SCAN": 33, "r²SCAN": 32}}], "agreement_of_the_methods": "Each of the defect's volumes and slopes has 3 methods. Of the 16 that aren't close to zero, they agree on every sign, and their range is a median 4% of the largest size. They agree on the order of the charges' volumes.", "series_in_HSE06": {"hydrostatic_pressure": {"volume_change_%": [-1.5, 0.0, 1.5], "pressure_GPa": [3.09, 0.0, -2.88], "band_gap_eV": [3.341, 3.225, 3.11], "charge_+2": {"change_in_formation_energy_meV": [438, 0, -427], "the_same_at_the_conduction_band_meV": [670, 0, -657], "mean_distance_from_Sb_to_its_4_nearest_Ga_Å": [2.469, 2.479, 2.489]}, "charge_+1": {"change_in_formation_energy_meV": [442, 0, -430], "the_same_at_the_conduction_band_meV": [558, 0, -545], "mean_distance_from_Sb_to_its_4_nearest_Ga_Å": [2.415, 2.425, 2.434]}, "charge_0": {"change_in_formation_energy_meV": [457, 0, -445], "mean_distance_from_Sb_to_its_4_nearest_Ga_Å": [2.366, 2.374, 2.383]}, "(+2/+1)_above_the_valence_band_eV": [0.574, 0.571, 0.568], "(+1/0)_above_the_valence_band_eV": [1.027, 1.012, 0.997]}, "biaxial_strain_on_(0 0 1)": {"strain_%": [-2.0, -1.0, 0.0, 1.0, 2.0], "stress_GPa": [-9.77, -4.71, 0.0, 4.37, 8.4], "volume_change_per_unit_strain": 1.52, "band_gap_eV": [3.321, 3.282, 3.225, 3.094, 2.944], "rise_of_the_valence_top_beyond_its_mean_slope_meV": [15, 4, 0, 62, 137], "charge_+2": {"change_in_formation_energy_meV": [807, 403, 0, -284, -794], "the_same_at_the_conduction_band_meV": [999, 517, 0, -546, -1356], "mean_distance_from_Sb_to_its_4_nearest_Ga_Å": [2.457, 2.467, 2.479, 2.492, 2.518]}, "charge_+1": {"change_in_formation_energy_meV": [846, 421, 0, -448, -904], "the_same_at_the_conduction_band_meV": [942, 478, 0, -579, -1185], "mean_distance_from_Sb_to_its_4_nearest_Ga_Å": [2.404, 2.414, 2.425, 2.444, 2.457]}, "charge_0": {"change_in_formation_energy_meV": [906, 450, 0, -442, -877], "mean_distance_from_Sb_to_its_4_nearest_Ga_Å": [2.357, 2.365, 2.374, 2.384, 2.395]}, "(+2/+1)_above_the_valence_band_eV": [0.61, 0.589, 0.571, 0.407, 0.461], "(+1/0)_above_the_valence_band_eV": [1.072, 1.04, 1.012, 1.017, 1.039]}, "uniaxial_stress_along_[1 0 0]_unless_another_is_named": {"strain_%": [-1.0, 0.0, 1.0], "stress_GPa": [-3.15, 0.0, 3.02], "volume_change_per_unit_strain": 0.52, "band_gap_eV": [3.206, 3.225, 3.166], "rise_of_the_valence_top_beyond_its_mean_slope_meV": [39, 0, 36], "charge_+2": {"change_in_formation_energy_meV": [208, 0, -71], "the_same_at_the_conduction_band_meV": [170, 0, -189], "mean_distance_from_Sb_to_its_4_nearest_Ga_Å": [2.475, 2.479, 2.484]}, "charge_+1": {"direction": ["[1 0 0]", null, "[0 1 0]"], "change_in_formation_energy_meV": [126, 0, -148], "the_same_at_the_conduction_band_meV": [107, 0, -207], "mean_distance_from_Sb_to_its_4_nearest_Ga_Å": [2.42, 2.425, 2.428]}, "charge_0": {"change_in_formation_energy_meV": [150, 0, -153], "mean_distance_from_Sb_to_its_4_nearest_Ga_Å": [2.371, 2.374, 2.378]}, "(+2/+1)_above_the_valence_band_eV": [0.489, 0.571, 0.493], "(+1/0)_above_the_valence_band_eV": [1.036, 1.012, 1.008]}}, "run_times": ["HSE06 relaxation and search for lower states of the perfect supercell, in the DFT code (300 atoms): 44 s on one H100.", "HSE06 relaxation and search for lower states, in the DFT code, 6 runs (300 atoms): 49 to 123 s each on one H100.", "HSE06 relaxations and searches for lower states under strain of the perfect supercell, in the DFT code, 5 runs (300 atoms): 83 to 145 s each on one H200.", "HSE06 relaxations and searches for lower states under strain, in the DFT code, 4 runs (300 atoms): 368 to 417 s each on one H100.", "DD-r²SCAN relaxation and search for lower states of the perfect supercell, in the DFT code (300 atoms): 58 s on one H200.", "DD-r²SCAN relaxation and search for lower states, in the DFT code, 3 runs (300 atoms): 66 to 82 s each on one H100.", "r²SCAN relaxation and search for lower states of the perfect supercell, in the DFT code (300 atoms): 103 s on 32 vCPUs (AMD EPYC).", "r²SCAN relaxation and search for lower states, in the DFT code, 3 runs (300 atoms): 119 to 1,178 s each on 32 vCPUs (AMD EPYC, Intel Xeon)."]}